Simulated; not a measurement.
{"property": "migration barrier, by several methods", "host": "InP", "host_structure": "zinc-blende", "defect": "interstitial Sb", "charge": 3, "unpaired_electrons": 0, "definition": "The highest point of the lowest path that was found on which the guest can travel without end in at least one direction, counted from the defect's lowest form (a form is a relaxed local minimum), at a fixed charge and spin. As for diffusion in equilibrium, the path needn't pass through that form, though a guest that starts there has to get out of it first. The guest may take a host atom's site while that atom stays beside it (within 3.3 Å for the lowest form, unless the path has a lower one, and about 4.7 Å on the way, or 0.3 Å more in the larger cell). It leaves out the energy to form the defect, and any trapping at others. That path is r²SCAN's, for travel in all three dimensions. A rough first look in r²SCAN tried the charges +3, +1, 0 and −1. This one was taken as the lowest of those over part of the gap. It needn't be the stable one at a given Fermi level.", "in_every_method": "The structures are r²SCAN's, in fixed supercells on the host's r²SCAN lattice, and the other methods' values are at those. A method shares the doubts of those that it builds on. There is no zero-point, thermal or spin–orbit term, and the two functionals have no added dispersion term. The values are for supercells with no spin polarisation, and a state with opposite moments on two parts of the defect can be lower. A charged cell has a uniform background, and no correction, which would nearly cancel in a barrier.", "check_against_measurements": "The measured barriers were of guests and vacancies, mostly in silicon, all under 2.1 eV, and none of a halogen. RPA+ and CCSD(T) came no nearer than r²SCAN. The search can miss a lower form or path, which no later method would mend, and a measured barrier can include trapping or be along a harder direction.", "methods": [{"method": "r²SCAN", "program": "dft", "how": "Plane-wave PAW DFT, on the host's r²SCAN lattice, with the supercell fixed and all atoms free. Forms were relaxed from many starts and joined by climbing-image elastic bands, in r²SCAN at 420 eV, in 64 sites with 2×2×2 k-points. The search then went on from its low forms and hops in 216 sites with one mean-value k-point. In all it took 103 relaxations and 80 bands in r²SCAN. r²SCAN's barrier is from single points on the deciding structures, at 520 eV with 2×2×2 k-points. Those runs were made earlier, and aren't among the times below.", "known_error": "It missed 20 measured barriers in covalent semiconductors by 0.11 eV on average (at worst 0.75 too low).", "barrier_eV": 0.83}, {"method": "HSE06", "program": "dft", "how": "r²SCAN's value, plus the change from r²SCAN to HSE06 in self-consistent single points, in 64 sites at 520 eV with 2×2×2 k-points.", "known_error": "It missed 20 measured barriers in covalent semiconductors by 0.14 eV on average (at worst 0.76 too low).", "barrier_eV": 0.92}, {"method": "RPA+ on r²SCAN's orbitals", "program": "dft", "how": "r²SCAN's value, plus the change from r²SCAN to exact exchange with random-phase correlation and a local short-range correction, evaluated once on r²SCAN's orbitals. That is for the whole cell of 64 sites at 500 eV, without the cores' correlation, at the one k-point (½, ½, 0).", "known_error": "It missed 19 measured barriers in covalent semiconductors by 0.11 eV on average (at worst 0.78 too low). Another k-point moved its change by up to 0.24 eV in a test with a small gap, and by 0.03 or less in four others.", "barrier_eV": 0.77, "each_run_with_its_scf": ["20.5 minutes on 32 vCPUs, with 20 GiB", "21.9 minutes on 32 vCPUs, with 20 GiB"]}, {"method": "RPA+ on HSE06's orbitals", "program": "dft", "how": "HSE06's value, plus the change from HSE06 to exact exchange with random-phase correlation and a local short-range correction, evaluated once on HSE06's orbitals. That is for the whole cell of 64 sites at 500 eV, without the cores' correlation, at the one k-point (½, ½, 0).", "known_error": "It missed 20 measured barriers in covalent semiconductors by 0.11 eV on average (at worst 0.77 too low). Other k-points moved its change by up to 0.05 eV in five hops in Si and Ge.", "barrier_eV": 0.79, "each_run_with_its_scf": ["26.1 minutes on 32 vCPUs, with 27 GiB", "26.3 minutes on 32 vCPUs, with 28 GiB"]}, {"method": "CCSD(T) embedded in RPA+", "program": "dft", "how": "The value in RPA+ on HSE06's orbitals, plus the change when coupled cluster with singles, doubles and perturbative triples replaces it for 86 electrons on and around 1 Sb, 1 In and 8 P, in the same cell and at the same k-point. It keeps about 8 to 11 virtual natural orbitals for each occupied one, with an MP2 correction for more. The rest of the crystal stays in RPA+.", "known_error": "It missed 20 measured barriers in covalent semiconductors by 0.11 eV on average (at worst 0.73 too low). A larger region or more virtual orbitals moved it by up to 0.03 eV in five simple closed-shell hops.", "barrier_eV": 0.89, "each_run_with_its_scf_and_rpa": ["163.4 minutes on 60 vCPUs, with 89 GiB", "118.4 minutes on 60 vCPUs, with 94 GiB"]}], "warnings_in_those_runs": {"correlation_precision": "With these settings, the correlated method runs partly below double precision."}, "structures": {"about": "r²SCAN's places in the smaller cell, in Å, of the atoms near the change, at the minimum and then at the saddle, where like atoms are paired by nearness. The saddle needn't lie beside the minimum, so the arrows needn't show a single hop, and an atom's periodic image may be nearer to the guest than the place that is shown. A star marks CCSD(T)'s region.", "unit_cell_ang": [[5.907, 0.0, 0.0], [0.0, 5.907, 0.0], [0.0, 0.0, 5.907]], "supercell_ang": [[0.0, 0.0, 11.814], [11.814, 0.0, 0.0], [0.0, 11.814, 0.0]], "atoms": ["Sb* 0.00 0.00 0.00 → -0.52 -0.52 -2.33", "In* 0.00 0.00 -3.18 → -0.10 -0.10 -5.55", "P* -1.51 1.51 -1.50 → -1.44 1.59 -1.36", "P* -1.52 -1.51 -4.47 → -1.81 -1.81 -4.91", "P* 1.51 -1.50 -1.50 → 1.59 -1.44 -1.36", "P* 1.52 1.52 -4.47 → 1.45 1.46 -4.33", "P* 1.51 1.51 1.52 → 1.52 1.52 1.51", "P* -1.51 -1.51 1.52 → -1.48 -1.48 1.47", "P* 1.52 -1.51 -7.33 → 1.45 -1.44 -7.32", "P* -1.51 1.51 -7.33 → -1.44 1.45 -7.32", "In 0.00 -3.18 0.02 → 0.03 -2.98 0.07", "In 3.18 0.01 0.01 → 3.03 0.10 0.06", "In 0.00 0.00 -8.63 → 0.01 0.01 -8.95", "In -3.19 0.00 0.01 → -2.99 0.03 0.07", "In 0.01 3.19 0.01 → 0.10 3.03 0.06", "In 0.00 -2.98 -5.90 → -0.01 -3.26 -6.10", "In -2.98 0.00 -5.90 → -3.26 -0.01 -6.10", "In 2.98 0.01 -5.90 → 3.10 0.06 -5.86", "In 0.00 2.98 -5.90 → 0.06 3.10 -5.86"]}, "run_times": ["r²SCAN single point, in the DFT code, 2 runs (65 atoms): 23 to 25 s each on 16 vCPUs (AMD EPYC).", "HSE06 single point, in the DFT code, 2 runs (65 atoms): 144 to 153 s each on 16 vCPUs (AMD EPYC).", "RPA+ single point on r²SCAN's orbitals, in the DFT code, 2 runs (65 atoms): 1,232 to 1,314 s each on 32 vCPUs (AMD EPYC).", "RPA+ single point on HSE06's orbitals, in the DFT code, 2 runs (65 atoms): 1,566 to 1,580 s each on 32 vCPUs (AMD EPYC).", "CCSD(T) within RPA+ single point on HSE06's orbitals, in the DFT code, 2 runs (65 atoms): 7,107 to 9,806 s each on 60 vCPUs (Intel Xeon)."]}